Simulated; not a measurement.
{"formula": "Cd2(PO4)(OH)", "space_group": "P-1", "property": "effective masses", "method": {"name": "r²SCAN without spin–orbit coupling or phonons, as the bare bands' conductivity masses, averaged over each edge's carriers at 300 K", "program": "The DFT code and BoltzTraP2 26.3.1", "known_error": "We have no test on bands as narrow as its holes', whose masses depend strongly on the functional, and whose real carriers often hop as small polarons, while in our tests the electrons' masses of 12 semiconductors were 8% off HSE06's."}, "notes": ["A carrier's mass is the harmonic mean over directions.", "The distance to the next band is the least at one k-point, among the states within 0.1 eV of the edge.", "Coordinates of k are in the reciprocal axes of the conventional cell.", "The remaining notes are on the crystal's structure and ground state.", "The gap in r²SCAN is typically 20 to 30% too narrow, by our tests."], "structure": {"cell": {"a": 6.06, "b": 6.081, "c": 6.68, "alpha": 79.38, "beta": 78.16, "gamma": 85.87}, "sites": [["Cd", "2i", 0.0309, 0.253, 0.313], ["Cd", "2i", 0.3726, 0.7505, 0.0149], ["H", "2i", 0.4247, 0.4213, 0.3328], ["P", "2i", 0.1665, 0.2399, 0.7784], ["O", "2i", 0.0083, 0.7436, 0.0197], ["O", "2i", 0.0585, 0.1122, 0.6442], ["O", "2i", 0.23, 0.4737, 0.6576], ["O", "2i", 0.3659, 0.4038, 0.2122], ["O", "2i", 0.3798, 0.1081, 0.8362]], "relaxed_in": "r²SCAN", "starting_structure": "a guess, made by putting other elements into another crystal's structure, and relaxing or resizing it with learned potentials"}, "values": {"electron_mass_mₑ": 0.43, "electron_masses_by_direction_mₑ": {"at 22° from c": 0.46, "across that direction": 0.41}, "electron_density_of_states_mass_mₑ": 0.42, "effective_density_of_conduction_states_at_300_K_per_cm3": 6.9e+18, "conduction_bottom_at": "Γ", "distance_to_the_next_conduction_band_eV": 2.85, "hole_mass_mₑ": 3.7, "hole_masses_by_direction_mₑ": {"at 5° from [1−11]": 2.0, "at 22° from b": 3.7, "at 13° from [10−1]": 20}, "hole_density_of_states_mass_mₑ": 5.5, "effective_density_of_valence_states_at_300_K_per_cm3": 3.3e+20, "valence_top_at": "zone-boundary point k = (0.5, 0, 0.5)", "distance_to_the_next_valence_band_eV": 0.12}, "ground_state": {"method": "r²SCAN", "program": "dft", "energy_above_hull_meV_per_atom": 9, "magnetic_order": "none"}, "run_times": {"this_property": ["r²SCAN single point with band energies, 5 runs (18 atoms, 48 k-points): from 10 s (bands at 122 k-points) to 22 s (bands at 320 k-points) on 16 vCPUs (Intel Xeon), summing to 78 s.", "BoltzTraP2, band interpolation and Boltzmann transport (18 atoms, 5 bands, 649 irreducible k-points): 12 s on 4 vCPUs (AMD EPYC).", "Together these used 22 vCPU-minutes."]}}